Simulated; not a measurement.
{"material": "P6₃/m Ba₄Ta₂O₉(0001) on R-3m GaGeTe(0001)", "family": "junctions of semiconductors and insulators", "design": {"substrate": "GaGeTe", "film": "Ba4Ta2O9", "fit": 1}, "method": "One abrupt interface between two stoichiometric slabs in vacuum, at 0 K, with the film strained to the substrate. Indices are on the axes of each space group's standard setting. Each crystal was relaxed beforehand in r²SCAN+rVV10 in VASP. The learned potential PET-MAD ranked its faces and endings, and with D3 chose the arrangement, and but for magnetic metals and some other magnets set the film's thinning and inner displacements and each slab's far face, which DFT holds as they are. r²SCAN+rVV10 in our DFT code (PAW, 480 eV, dipole correction) relaxed up to 6 Å on each side of the interface, and the same atoms of each slab alone, for up to three pairs of endings. The values are those of the pair with the highest work of separation less the cost of its two cuts, which is the potential's less what the bare slabs gain in DFT. Band edges are those of the unstrained bulk crystals in HSE06, plus any spin–orbit shift from r²SCAN in VASP, lined up by the atoms' potentials in each slab's middle, and followed to the interface along any field there.", "check_against_measurements": {"summary": "The valence offsets were compared with published measurements on 103 pairs, whatever face was measured, and the conduction offsets on 40, many of them derived from measured gaps. They were 0.91 and 0.93 eV off (root mean square). Half of the valence offsets were within 0.38 eV, but 19 missed by over 1 eV, and the worst by 3.9 eV. Sorted afterwards, those with a face that is said to be made neutral by a partly filled plane, or with a warning of a field, did no better than predicting no change, and those with a gap of over 6 eV were about 1.2 eV off. The work and the dipole are unchecked. About a fifth of the library was added after this comparison: most of its magnets, ordered alloys and semimetals, every crystal of over 24 atoms, and those with Pr, Nd or a noble gas.", "properties": {"valence offset": {"bar": "missed, with a mean error in a change of 0.92 eV, against a bar of 0.35 and 1.76 for predicting no change", "least_change_taken_as_resolved": "0.95 eV"}, "conduction offset": {"bar": "missed, with a mean error in a change of 0.70 eV, against a bar of 0.35 and 1.42 for predicting no change", "least_change_taken_as_resolved": "0.95 eV"}}}, "known_limit": "Our DFT code often warns that a k-mesh, which is shifted off Γ, lacks the crystal's symmetry. For 107 bulk crystals with that warning, the HSE06 gaps were within 0.1 eV of VASP's. Its effect on the slabs is untested.", "warnings": ["Spin–orbit coupling may close or invert GaGeTe's gap, which these edges don't allow for, so they may be out by a few tenths of an eV.", "Only those faces of Ba₄Ta₂O₉ that have small cells were tried, so it may have one of lower energy.", "Nothing tests how far the two crystals would react in time, or whether this interface could be grown. Other faces, endings or oxygen contents can give very different values."], "caution": "Some of these results are doubtful; see the notes after them.", "substrate": {"formula": "GaGeTe", "space_group": "R-3m", "lattice_lengths_A": [4.054, 4.054, 35.182], "face": "(0001)", "cells_in_the_ending": 1, "outer_planes_before_relaxing": "Te, Ga at 1.3 Å", "on_the_relaxed_bare_face": "each element's outermost atom lies at a depth of 0.0 Å for Te, 1.3 Å for Ga and 3.7 Å for Ge", "hse06_gap_eV": 0.8, "r2scan_rvv10_gap_without_spin_orbit_coupling_eV": 0.51, "spin_orbit_coupling_included": true, "bare_ionisation_energy_eV": 4.62, "bare_electron_affinity_eV": 3.82}, "film": {"formula": "Ba4Ta2O9", "space_group": "P6_3/m", "lattice_lengths_A": [6.069, 6.069, 16.417], "face": "(0001)", "cells_in_the_ending": 2, "outer_planes_before_relaxing": "Ba, O₆ at 1.8 Å, Ba₂ at 2.2 Å, Ta₂ at 2.6 Å", "on_the_relaxed_bare_face": "each element's outermost atom lies at a depth of 0.0 Å for Ba, 1.3 Å for O and 2.3 Å for Ta", "note": "The lattice lengths are the unstrained crystal's, and the bare levels the strained film's.", "hse06_gap_eV": 5.6, "r2scan_rvv10_gap_without_spin_orbit_coupling_eV": 4.56, "spin_orbit_coupling_included": true, "bare_ionisation_energy_eV": 4.3, "bare_electron_affinity_eV": -1.3}, "fit": "4 cells of Ba₄Ta₂O₉(0001) on 9 of GaGeTe(0001), with [11-20] along [1-210], in 128.1 Å² and 288 atoms; the film is strained by +0.2% and +0.2% in the plane and −0.2% along its normal", "values": {"valence_offset_eV": -0.19, "conduction_offset_eV": 4.61, "work_of_separation_J_per_m2": 0.19, "shortest_distance_across_A": 3.55, "interface_dipole_eV": -0.51, "alignment": "straddling (type I), with the lower conduction edge in GaGeTe and the higher valence edge in GaGeTe"}, "standard_errors": {}, "definitions": {"valence_offset_eV": "The film's valence edge less the substrate's.", "conduction_offset_eV": "The film's conduction edge less the substrate's.", "work_of_separation_J_per_m2": "The energy to part the interface into two relaxed slabs, with the film still strained.", "shortest_distance_across_A": "The shortest distance between an atom of the substrate and one of the film.", "interface_dipole_eV": "How far joining raises the film's levels against the substrate's, from where a common vacuum level puts them."}, "search": ["the learned potential PET-MAD, with D3's dispersion, relaxed 32 placings, and has a work of separation of 0.35 J/m² for this one", "GaGeTe ends, before relaxing and in one cell of its face, in Te, Ga at 1.3 Å", "Ba₄Ta₂O₉(0001) is made neutral by a partly filled outer plane, and ends, before relaxing and in 2 cells of its face, in Ba, O₆ at 1.8 Å, Ba₂ at 2.2 Å, Ta₂ at 2.6 Å"], "other_endings": [], "bonding": "shortest distance across 3.55 Å (Ba–Te, the film's atom first); contacts within 1.17 times their covalent radii and 0.7 Å of both atoms' shortest: Ba–Te 4.7 per nm² at 3.55–3.94 Å", "structure": {"cell_A": [[12.162, 0.0, 0.0], [-6.081, 10.532, 0.0], [0.0, 0.0, 60.48]], "symbols": "Te Ga Ge Ge Ga Te Te Ga Ge Ge Ga Te Te Ga Ge Ge Ga Te Te Ga Ge Ge Ga Te Te Ga Ge Ge Ga Te Te Ga Ge Ge Ga Te Te Ga Ge Ge Ga Te Te Ga Ge Ge Ga Te Te Ga Ge Ge Ga Te Te Ga Ge Ge Ga Te Te Ga Ge Ge Ga Te Te Ga Ge Ge Ga Te Te Ga Ge Ge Ga Te Te Ga Ge Ge Ga Te Te Ga Ge Ge Ga Te Te Ga Ge Ge Ga Te Te Ga Ge Ge Ga Te Te Ga Ge Ge Ga Te Ba O O O O O O Ba Ba Ta Ta Ba O O O Ba O O O Ta Ta Ba Ba O O O O O O Ba Ba O O O O O O Ba Ba Ta Ta Ba O O O Ba O O O Ta Ta Ba Ba O O O O O O Ba Ba O O O O O O Ba Ba Ta Ta Ba O O O Ba O O O Ta Ta Ba Ba O O O O O O Ba Ba O O O O O O Ba Ba Ta Ta Ba O O O Ba O O O Ta Ta Ba Ba O O O O O O Ba Ba O O O O O O Ba Ba Ta Ta Ba O O O Ba O O O Ta Ta Ba Ba O O O O O O Ba Ba O O O O O O Ba Ba Ta Ta Ba O O O Ba O O O Ta Ta Ba Ba O O O O O O Ba", "substrate_atoms": 108, "positions_from_the_learned_potential_A": [[0.01, 0.0, 6.83], [2.03, 1.17, 8.09], [2.03, 1.17, 10.51], [0.0, 2.34, 11.32], [-0.0, 2.34, 13.75], [2.03, 3.51, 15.01], [0.0, 2.34, 18.57], [-2.03, 3.51, 19.83], [2.03, 3.51, 22.26], [2.02, 1.17, 23.05], [2.0, 1.17, 25.47], [-0.01, 2.34, 26.76], [-2.02, 3.51, 6.83], [0.01, 4.68, 8.09], [0.0, 4.68, 10.51], [-2.03, 5.85, 11.32], [-2.03, 5.85, 13.75], [-0.0, 7.02, 15.01], [-2.03, 5.85, 18.57], [8.11, 7.02, 19.83], [-0.0, 7.02, 22.26], [-0.0, 4.68, 23.08], [-0.01, 4.73, 25.52], [-2.03, 5.85, 26.85], [-4.05, 7.02, 6.83], [-2.02, 8.19, 8.09], [-2.03, 8.19, 10.51], [-4.05, 9.36, 11.32], [-4.05, 9.36, 13.75], [-2.03, 10.53, 15.01], [-4.05, 9.36, 18.57], [-0.0, 0.0, 19.83], [-2.03, 10.53, 22.26], [-2.03, 8.19, 23.07], [-2.03, 8.16, 25.51], [-4.06, 9.37, 26.77], [4.06, 0.0, 6.83], [6.09, 1.17, 8.09], [6.08, 1.17, 10.51], [4.05, 2.34, 11.32], [4.05, 2.34, 13.75], [6.08, 3.51, 15.01], [4.05, 2.34, 18.57], [2.03, 3.51, 19.83], [6.08, 3.51, 22.26], [6.08, 1.17, 23.04], [6.11, 1.17, 25.46], [4.05, 2.42, 26.64], [2.03, 3.51, 6.83], [4.06, 4.68, 8.09], [4.05, 4.68, 10.51], [2.03, 5.85, 11.32], [2.03, 5.85, 13.75], [4.05, 7.02, 15.01], [2.03, 5.85, 18.57], [-0.0, 7.02, 19.83], [4.05, 7.02, 22.26], [4.05, 4.69, 23.06], [4.04, 4.82, 25.48], [2.0, 5.86, 26.87], [0.01, 7.02, 6.83], [2.03, 8.19, 8.09], [2.03, 8.19, 10.51], [0.0, 9.36, 11.32], [-0.0, 9.36, 13.75], [2.03, 10.53, 15.01], [0.0, 9.36, 18.57], [-2.03, 10.53, 19.83], [2.03, 10.53, 22.26], [2.02, 8.19, 23.05], [1.98, 8.1, 25.47], [0.01, 9.37, 26.77], [8.12, 0.0, 6.83], [10.14, 1.17, 8.09], [10.14, 1.17, 10.51], [8.11, 2.34, 11.32], [8.11, 2.34, 13.75], [10.13, 3.51, 15.01], [8.11, 2.34, 18.57], [6.08, 3.51, 19.83], [10.13, 3.51, 22.26], [10.13, 1.18, 23.03], [10.14, 1.2, 25.44], [8.11, 2.33, 26.77], [6.09, 3.51, 6.83], [8.11, 4.68, 8.09], [8.11, 4.68, 10.51], [6.08, 5.85, 11.32], [6.08, 5.85, 13.75], [8.11, 7.02, 15.01], [6.08, 5.85, 18.57], [4.05, 7.02, 19.83], [8.11, 7.02, 22.26], [8.11, 4.68, 23.08], [8.11, 4.72, 25.52], [6.09, 5.85, 26.86], [4.06, 7.02, 6.83], [6.09, 8.19, 8.09], [6.08, 8.19, 10.51], [4.05, 9.36, 11.32], [4.05, 9.36, 13.75], [6.08, 10.53, 15.01], [4.05, 9.36, 18.57], [2.03, 10.53, 19.83], [6.08, 10.53, 22.26], [6.09, 8.19, 23.05], [6.12, 8.11, 25.47], [4.05, 9.31, 26.6], [1.05, 5.81, 53.65], [2.37, 7.14, 52.18], [5.16, 6.25, 52.32], [4.56, 9.1, 52.14], [-0.48, 1.75, 52.12], [8.46, 1.21, 52.08], [7.52, 4.0, 52.17], [-1.96, 3.86, 51.69], [-5.03, 9.47, 51.81], [4.08, 7.52, 51.33], [1.09, 2.29, 51.31], [1.08, 5.77, 49.74], [5.55, 7.97, 49.87], [3.8, 5.99, 49.84], [2.94, 8.52, 49.85], [10.19, 0.5, 50.01], [8.62, 2.83, 49.8], [0.81, 0.76, 49.83], [-0.1, 3.3, 49.81], [4.11, 7.53, 48.34], [1.07, 2.26, 48.34], [-1.96, 4.02, 47.89], [-5.01, 9.28, 47.89], [4.53, 9.16, 47.49], [2.49, 7.07, 47.49], [5.32, 6.35, 47.49], [7.57, 3.89, 47.49], [-0.55, 1.8, 47.49], [8.36, 1.09, 47.49], [1.08, 5.77, 45.73], [10.2, 0.51, 45.73], [9.78, 2.39, 43.97], [-0.35, 4.47, 43.98], [8.99, 5.19, 43.97], [6.74, 7.65, 43.97], [2.69, 9.74, 43.98], [5.95, 10.46, 43.97], [4.12, 7.53, 43.57], [1.08, 2.26, 43.57], [-1.96, 4.02, 43.12], [-5.0, 9.28, 43.12], [1.08, 5.77, 41.63], [8.74, 3.51, 41.64], [-1.67, 5.54, 41.63], [-0.79, 3.01, 41.63], [10.2, 0.51, 41.63], [5.7, 8.77, 41.64], [7.45, 0.27, 41.63], [2.25, 8.27, 41.63], [-1.96, 4.01, 40.15], [-5.0, 9.28, 40.15], [4.12, 7.52, 39.7], [1.08, 2.26, 39.7], [-0.35, 4.47, 39.29], [8.99, 5.19, 39.3], [9.78, 2.38, 39.3], [2.69, 9.73, 39.29], [5.95, 10.45, 39.3], [6.74, 7.65, 39.3], [1.08, 5.77, 37.54], [10.2, 0.51, 37.54], [2.5, 7.07, 35.78], [5.32, 6.35, 35.78], [4.53, 9.16, 35.78], [-0.54, 1.8, 35.78], [8.36, 1.09, 35.78], [7.57, 3.89, 35.78], [-1.96, 4.02, 35.38], [-5.0, 9.28, 35.38], [4.11, 7.52, 34.91], [1.08, 2.26, 34.9], [1.08, 5.76, 33.23], [5.59, 8.09, 33.47], [3.86, 6.02, 33.44], [2.95, 8.56, 33.46], [10.2, 0.5, 33.48], [8.6, 2.72, 33.42], [0.76, 0.72, 33.44], [-0.09, 3.26, 33.43], [4.15, 7.55, 31.93], [1.06, 2.26, 31.93], [-1.97, 4.19, 31.43], [-5.0, 9.14, 31.54], [4.51, 9.25, 31.09], [2.56, 7.0, 31.14], [5.42, 6.44, 31.19], [7.63, 3.83, 31.11], [-0.64, 1.87, 31.11], [8.25, 0.97, 31.04], [10.15, 0.61, 29.58], [7.13, 5.81, 53.65], [-3.71, 7.14, 52.18], [-0.92, 6.25, 52.32], [-1.52, 9.1, 52.14], [5.6, 1.75, 52.12], [2.38, 1.21, 52.08], [1.44, 4.0, 52.17], [4.12, 3.86, 51.69], [1.05, 9.47, 51.81], [-2.0, 7.52, 51.33], [7.17, 2.29, 51.31], [7.17, 5.77, 49.74], [-0.53, 7.97, 49.87], [-2.28, 5.99, 49.84], [-3.14, 8.52, 49.85], [4.11, 0.5, 50.01], [2.54, 2.83, 49.8], [6.89, 0.76, 49.83], [5.98, 3.3, 49.81], [-1.97, 7.53, 48.34], [7.15, 2.26, 48.34], [4.12, 4.02, 47.89], [1.08, 9.28, 47.89], [-1.55, 9.16, 47.49], [-3.59, 7.07, 47.49], [-0.76, 6.35, 47.49], [1.49, 3.89, 47.49], [5.53, 1.8, 47.49], [2.28, 1.09, 47.49], [7.16, 5.77, 45.73], [4.12, 0.51, 45.73], [3.7, 2.39, 43.97], [5.73, 4.47, 43.98], [2.91, 5.19, 43.97], [0.66, 7.65, 43.97], [-3.39, 9.74, 43.98], [-0.13, 10.46, 43.97], [-1.96, 7.53, 43.57], [7.16, 2.26, 43.57], [4.12, 4.02, 43.12], [1.08, 9.28, 43.12], [7.16, 5.77, 41.63], [2.66, 3.51, 41.64], [4.41, 5.54, 41.63], [5.29, 3.01, 41.63], [4.12, 0.51, 41.63], [-0.38, 8.77, 41.64], [1.37, 0.27, 41.63], [-3.83, 8.27, 41.63], [4.12, 4.01, 40.15], [1.08, 9.28, 40.15], [-1.96, 7.52, 39.7], [7.16, 2.26, 39.7], [5.73, 4.47, 39.29], [2.91, 5.19, 39.3], [3.7, 2.38, 39.3], [-3.39, 9.73, 39.29], [-0.13, 10.45, 39.3], [0.66, 7.65, 39.3], [7.16, 5.77, 37.54], [4.12, 0.51, 37.54], [-3.58, 7.07, 35.78], [-0.76, 6.35, 35.78], [-1.55, 9.16, 35.78], [5.54, 1.8, 35.78], [2.28, 1.09, 35.78], [1.49, 3.89, 35.78], [4.12, 4.02, 35.38], [1.08, 9.28, 35.38], [-1.96, 7.52, 34.92], [7.16, 2.26, 34.9], [7.15, 5.76, 33.24], [-0.49, 8.07, 33.48], [-2.24, 6.02, 33.44], [-3.13, 8.56, 33.46], [4.12, 0.51, 33.49], [2.52, 2.72, 33.42], [6.83, 0.73, 33.45], [5.98, 3.26, 33.42], [-1.95, 7.54, 31.95], [7.12, 2.25, 31.92], [4.1, 4.18, 31.39], [1.09, 9.11, 31.54], [-1.55, 9.24, 31.13], [-3.52, 7.03, 31.14], [-0.65, 6.44, 31.19], [1.53, 3.85, 31.12], [5.44, 1.87, 31.08], [2.18, 0.99, 31.02], [4.09, 0.49, 29.58]], "relaxed_positions_A": [[0.01, 0.0, 6.83], [2.03, 1.17, 8.09], [2.03, 1.17, 10.51], [0.0, 2.34, 11.32], [0.0, 2.34, 13.75], [2.03, 3.51, 15.01], [0.0, 2.34, 18.57], [-2.03, 3.51, 19.83], [2.03, 3.51, 22.26], [2.02, 1.17, 23.04], [2.0, 1.16, 25.46], [-0.01, 2.34, 26.75], [-2.02, 3.51, 6.83], [0.01, 4.68, 8.09], [0.0, 4.68, 10.51], [-2.03, 5.85, 11.32], [-2.03, 5.85, 13.75], [0.0, 7.02, 15.01], [-2.03, 5.85, 18.57], [8.11, 7.02, 19.83], [0.0, 7.02, 22.26], [-0.0, 4.68, 23.08], [-0.01, 4.72, 25.52], [-2.03, 5.85, 26.83], [-4.05, 7.02, 6.83], [-2.02, 8.19, 8.09], [-2.03, 8.19, 10.51], [-4.05, 9.36, 11.32], [-4.05, 9.36, 13.75], [-2.03, 10.53, 15.01], [-4.05, 9.36, 18.57], [0.0, 0.0, 19.83], [-2.03, 10.53, 22.26], [-2.03, 8.19, 23.07], [-2.03, 8.16, 25.51], [-4.07, 9.37, 26.75], [4.06, 0.0, 6.83], [6.09, 1.17, 8.09], [6.08, 1.17, 10.51], [4.05, 2.34, 11.32], [4.05, 2.34, 13.75], [6.08, 3.51, 15.01], [4.05, 2.34, 18.57], [2.03, 3.51, 19.83], [6.08, 3.51, 22.26], [6.08, 1.17, 23.04], [6.11, 1.16, 25.46], [4.05, 2.4, 26.59], [2.03, 3.51, 6.83], [4.06, 4.68, 8.09], [4.05, 4.68, 10.51], [2.03, 5.85, 11.32], [2.03, 5.85, 13.75], [4.05, 7.02, 15.01], [2.03, 5.85, 18.57], [0.0, 7.02, 19.83], [4.05, 7.02, 22.26], [4.05, 4.69, 23.05], [4.05, 4.81, 25.48], [2.01, 5.85, 26.84], [0.01, 7.02, 6.83], [2.03, 8.19, 8.09], [2.03, 8.19, 10.51], [0.0, 9.36, 11.32], [0.0, 9.36, 13.75], [2.03, 10.53, 15.01], [0.0, 9.36, 18.57], [-2.03, 10.53, 19.83], [2.03, 10.53, 22.26], [2.02, 8.19, 23.05], [1.98, 8.11, 25.47], [0.01, 9.36, 26.74], [8.12, 0.0, 6.83], [10.14, 1.17, 8.09], [10.14, 1.17, 10.51], [8.11, 2.34, 11.32], [8.11, 2.34, 13.75], [10.13, 3.51, 15.01], [8.11, 2.34, 18.57], [6.08, 3.51, 19.83], [10.13, 3.51, 22.26], [10.13, 1.18, 23.04], [10.13, 1.19, 25.45], [8.11, 2.34, 26.75], [6.09, 3.51, 6.83], [8.11, 4.68, 8.09], [8.11, 4.68, 10.51], [6.08, 5.85, 11.32], [6.08, 5.85, 13.75], [8.11, 7.02, 15.01], [6.08, 5.85, 18.57], [4.05, 7.02, 19.83], [8.11, 7.02, 22.26], [8.11, 4.68, 23.08], [8.11, 4.71, 25.52], [6.09, 5.85, 26.83], [4.06, 7.02, 6.83], [6.09, 8.19, 8.09], [6.08, 8.19, 10.51], [4.05, 9.36, 11.32], [4.05, 9.36, 13.75], [6.08, 10.53, 15.01], [4.05, 9.36, 18.57], [2.03, 10.53, 19.83], [6.08, 10.53, 22.26], [6.09, 8.19, 23.05], [6.12, 8.12, 25.47], [4.05, 9.31, 26.6], [1.06, 5.81, 53.63], [2.38, 7.14, 52.17], [5.18, 6.25, 52.31], [4.57, 9.1, 52.12], [-0.47, 1.75, 52.1], [8.47, 1.21, 52.07], [7.53, 4.0, 52.16], [-1.95, 3.86, 51.68], [-5.02, 9.47, 51.8], [4.09, 7.52, 51.32], [1.1, 2.29, 51.3], [1.1, 5.77, 49.72], [5.56, 7.97, 49.85], [3.81, 5.99, 49.82], [2.95, 8.52, 49.83], [10.21, 0.5, 49.99], [8.63, 2.83, 49.78], [0.82, 0.76, 49.82], [-0.09, 3.3, 49.79], [4.12, 7.53, 48.33], [1.08, 2.26, 48.33], [-1.95, 4.02, 47.87], [-4.99, 9.28, 47.87], [4.54, 9.16, 47.47], [2.5, 7.07, 47.48], [5.33, 6.35, 47.47], [7.58, 3.89, 47.47], [-0.54, 1.8, 47.48], [8.37, 1.09, 47.47], [1.09, 5.77, 45.71], [10.21, 0.51, 45.71], [9.79, 2.38, 43.96], [-0.34, 4.47, 43.96], [9.0, 5.19, 43.96], [6.75, 7.65, 43.96], [2.7, 9.74, 43.96], [5.96, 10.46, 43.96], [4.13, 7.53, 43.56], [1.09, 2.26, 43.56], [-1.95, 4.02, 43.1], [-4.99, 9.28, 43.1], [1.09, 5.77, 41.62], [8.75, 3.51, 41.62], [-1.66, 5.54, 41.62], [-0.78, 3.0, 41.62], [10.21, 0.51, 41.62], [5.71, 8.77, 41.62], [7.46, 0.27, 41.62], [2.26, 8.27, 41.62], [-1.95, 4.01, 40.13], [-4.99, 9.28, 40.13], [4.13, 7.52, 39.68], [1.09, 2.26, 39.68], [-0.34, 4.47, 39.27], [9.0, 5.19, 39.28], [9.79, 2.38, 39.28], [2.7, 9.73, 39.27], [5.96, 10.45, 39.28], [6.75, 7.65, 39.28], [1.09, 5.77, 37.52], [10.21, 0.5, 37.52], [2.51, 7.07, 35.76], [5.33, 6.35, 35.76], [4.54, 9.16, 35.76], [-0.53, 1.8, 35.76], [8.37, 1.09, 35.76], [7.58, 3.89, 35.76], [-1.95, 4.02, 35.36], [-4.99, 9.28, 35.36], [4.13, 7.52, 34.92], [1.09, 2.26, 34.9], [1.09, 5.77, 33.27], [5.59, 8.09, 33.46], [3.86, 6.03, 33.42], [2.96, 8.56, 33.44], [10.22, 0.5, 33.53], [8.61, 2.71, 33.38], [0.77, 0.73, 33.42], [-0.08, 3.28, 33.41], [4.14, 7.56, 31.93], [1.05, 2.27, 31.92], [-1.99, 4.2, 31.46], [-5.0, 9.12, 31.56], [4.51, 9.27, 31.09], [2.58, 7.01, 31.11], [5.44, 6.47, 31.16], [7.61, 3.83, 31.07], [-0.67, 1.91, 31.11], [8.17, 0.96, 30.97], [10.14, 0.61, 29.65], [7.14, 5.81, 53.63], [-3.7, 7.14, 52.17], [-0.91, 6.25, 52.31], [-1.51, 9.1, 52.12], [5.61, 1.75, 52.1], [2.39, 1.21, 52.07], [1.45, 4.0, 52.16], [4.13, 3.86, 51.68], [1.06, 9.47, 51.8], [-1.99, 7.52, 51.32], [7.18, 2.29, 51.3], [7.18, 5.77, 49.72], [-0.52, 7.97, 49.85], [-2.27, 5.99, 49.82], [-3.13, 8.52, 49.83], [4.12, 0.5, 49.99], [2.55, 2.83, 49.78], [6.9, 0.76, 49.82], [5.99, 3.3, 49.79], [-1.96, 7.53, 48.33], [7.17, 2.26, 48.33], [4.13, 4.02, 47.87], [1.09, 9.28, 47.87], [-1.54, 9.16, 47.47], [-3.58, 7.07, 47.48], [-0.75, 6.35, 47.47], [1.5, 3.89, 47.47], [5.54, 1.8, 47.48], [2.29, 1.09, 47.47], [7.17, 5.77, 45.71], [4.13, 0.51, 45.71], [3.71, 2.38, 43.96], [5.75, 4.47, 43.96], [2.92, 5.19, 43.96], [0.67, 7.65, 43.96], [-3.38, 9.74, 43.96], [-0.12, 10.46, 43.96], [-1.95, 7.53, 43.56], [7.17, 2.26, 43.56], [4.13, 4.02, 43.1], [1.09, 9.28, 43.1], [7.17, 5.77, 41.62], [2.67, 3.51, 41.62], [4.42, 5.54, 41.62], [5.3, 3.0, 41.62], [4.13, 0.51, 41.62], [-0.37, 8.77, 41.62], [1.38, 0.27, 41.62], [-3.82, 8.27, 41.62], [4.13, 4.01, 40.13], [1.09, 9.28, 40.13], [-1.95, 7.52, 39.68], [7.17, 2.26, 39.68], [5.74, 4.47, 39.27], [2.92, 5.19, 39.28], [3.71, 2.38, 39.28], [-3.38, 9.73, 39.27], [-0.12, 10.45, 39.28], [0.67, 7.65, 39.28], [7.17, 5.77, 37.52], [4.13, 0.5, 37.52], [-3.57, 7.07, 35.76], [-0.75, 6.35, 35.76], [-1.54, 9.16, 35.76], [5.55, 1.8, 35.76], [2.29, 1.09, 35.76], [1.5, 3.89, 35.76], [4.13, 4.02, 35.36], [1.09, 9.28, 35.36], [-1.95, 7.52, 34.92], [7.17, 2.26, 34.9], [7.16, 5.77, 33.27], [-0.48, 8.07, 33.46], [-2.23, 6.02, 33.42], [-3.12, 8.55, 33.44], [4.13, 0.5, 33.53], [2.53, 2.72, 33.38], [6.84, 0.73, 33.42], [6.0, 3.28, 33.4], [-1.94, 7.54, 31.94], [7.11, 2.27, 31.92], [4.1, 4.21, 31.45], [1.09, 9.11, 31.56], [-1.56, 9.25, 31.12], [-3.51, 7.02, 31.1], [-0.65, 6.45, 31.16], [1.54, 3.84, 31.07], [5.4, 1.9, 31.09], [2.11, 0.97, 30.96], [4.07, 0.53, 29.64]], "largest_force_eV_per_A": 0.017}, "notes_on_the_results": {"warnings": ["Ba₄Ta₂O₉'s bare levels, and so the dipole, are those of its partly filled plane, and may be far from a real surface's. So may the line-up, where the crystals hardly bond."]}, "run_times": ["structure search with the learned potential PET-MAD and D3 (288 atoms): 436 s on 16 vCPUs (Intel Xeon).", "r²SCAN+rVV10 potentials and edges of a bulk crystal in our DFT code, 2 runs (6 to 30 atoms): 5 to 9 s each on 16 vCPUs (AMD EPYC).", "HSE06 band edges of a bulk crystal in our DFT code (6 atoms): 15 s on 16 vCPUs (AMD EPYC).", "HSE06 band edges of a bulk crystal in our DFT code (30 atoms): 21 s on 60 vCPUs (AMD EPYC).", "r²SCAN+rVV10 relaxation of a slab in our DFT code (288 atoms): 1,170 s on 60 vCPUs (Intel Xeon).", "r²SCAN+rVV10 single point of a slab in our DFT code, 3 runs (108 to 288 atoms): 173 to 969 s each on 16 vCPUs (Intel Xeon).", "r²SCAN+rVV10 relaxation of a slab in our DFT code, 2 runs (108 to 180 atoms): 261 to 293 s each on 16 vCPUs (Intel Xeon).", "r²SCAN+rVV10 relaxation of a slab in our DFT code, with no result as it stopped with an error, 2 runs: 930 to 972 s each on 16 vCPUs (Intel Xeon)."]}